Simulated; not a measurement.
{"formula": "Ti11PdP8", "space_group": "Pbam", "property": "Bader charges", "method": {"name": "r²SCAN, with Bader's analysis of the density", "program": "our DFT code", "known_error": "In our tests on over 100 crystals, our DFT code's and VASP's mean charges of an element differed by 0.01 e in the median, and by about 0.3 e at most, in perchlorates, where our DFT code's match a calculation with all the electrons."}, "notes": ["Sites are numbered by element in the order of the structure's list, and are given only where an element's atoms differ by 0.05 e or more.", "A Bader charge is not an oxidation state: in a salt it's usually smaller, and in an alloy it also counts how the atoms share the space.", "Our own script averages the atoms' charges, and gives any maximum of the density on a bond between two like atoms of a non-metal or metalloid to those atoms.", "Electrons between the atoms, as in an electride, count as an atom's unless the density has a maximum there."], "structure": {"cell": {"a": 9.453, "b": 18.512, "c": 3.44}, "sites": [["Ti", "2a", 0, 0, 0], ["Ti", "4g", 0.0091, 0.2722, 0], ["Ti", "4g", 0.1461, 0.5897, 0], ["Ti", "4g", 0.1955, 0.4325, 0], ["Ti", "4h", 0.1007, 0.1467, 0.5], ["Ti", "4h", 0.2285, 0.8028, 0.5], ["Pd", "2d", 0, 0.5, 0.5], ["P", "4g", 0.082, 0.8672, 0], ["P", "4g", 0.2468, 0.2084, 0], ["P", "4h", 0.0431, 0.3692, 0.5], ["P", "4h", 0.2033, 0.0225, 0.5]], "relaxed_in": "r²SCAN", "starting_structure": "a guess, made by putting other elements into another crystal's structure, and relaxing or resizing it with learned potentials"}, "values": {"mean_charges_e": {"Ti": 1.35, "Pd": -0.85, "P": -1.75}, "charges_of_unlike_sites_e": {"Ti1": 1.48, "Ti2": 1.22, "Ti3": 1.39, "Ti4": 1.39, "Ti5": 1.34, "Ti6": 1.34, "P1": -1.78, "P2": -1.84, "P3": -1.69, "P4": -1.69}, "mean_basin_volumes_Å3": {"Ti": 10.4, "Pd": 17.7, "P": 21.1}}, "ground_state": {"method": "r²SCAN", "program": "our DFT code", "energy_above_hull_meV_per_atom": 7, "magnetic_order": "none"}, "run_times": {"this_property": ["Our DFT code, r²SCAN single point with Bader charges (40 atoms, 144 k-points): 97 s on 16 vCPUs (Intel Xeon)."]}}